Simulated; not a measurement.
{"title": "Diffusion of Ag through HfB₂, as an interstitial", "series": ["Ag in conducting borides, oxides and phosphides, between the sites", "Guests in HfB₂, between the sites"], "method": "Plane-wave PAW DFT in our DFT code, in a neutral periodic cell of the ideal crystal, of fixed size, at 0 K, with no zero-point energy or spin–orbit coupling. The learned potentials PET-MAD-S 1.6 and PET-OMat-S 1.0 proposed starting structures, and give none of the values. r²SCAN relaxed them with quicker settings: a 2×2×2 k-mesh, a smearing of 0.2 eV, coarser grids, larger cores for a host's late metals, and plane waves that fade out around 390 eV. r²SCAN's energies are single points at those structures, on a 5×5×5 mesh (interpolated from a coarser one) with that cutoff at 450 eV and a search for lower electronic and magnetic states, and are extrapolated from a smearing of 0.1 eV to none. PBEsol, RPBE and optB86b-vdW gave single points on the coarse mesh, with spin only where r²SCAN has moments and with those structures stretched to each one's own lattice, and take r²SCAN's correction for the mesh. HSE06 did likewise at r²SCAN's lattice, for r²SCAN's lowest form and highest saddle alone, though a hybrid on so coarse a mesh is unreliable in a conductor.", "search": "As the barrier was high, each potential led a search of its own. In the one that is kept, the potential found 15 forms and tried 92 paths between them. Over both, r²SCAN made 71 relaxations, screened the saddles that could matter by single points, and made 61 climbing-image elastic bands, from bent starts. No saddle's vibrations were calculated. The search lets the guest push out a host atom that stays near, but adds no other defect to the ideal crystal. This is diffusion through the perfect lattice, while in a real film grain boundaries are often much faster.", "definitions": "The migration barrier is the highest saddle of the lowest path found on which the guest can travel without end, over the defect's lowest form. The highest saddle over the guest's own element is the solution energy plus the barrier. The guest comes from face-centred cubic Ag. A relaxation volume is by how much the defect would swell the crystal at a fixed shape (which the bulk modulus also assumes), and directions are on the conventional cell's three axes.", "known_errors": "Interstitials' barriers in compounds haven't been checked against measurements. In tests, a final mesh 1.6 times as dense moved 9 barriers by 0.01 eV on average (0.4% of their size, and 0.03 eV at most), and 21 vacancies' formation energies by 0.03 eV on average (1.4% of their size, and 0.13 eV at most). Cells of twice the size moved 14 barriers by 0.09 eV on average (3.0% of their size, and 0.39 eV at most), and 12 vacancies' formation energies by 0.07 eV on average (2.3% of their size, and 0.29 eV at most). VASP in our DFT code's place moved 7 barriers by 0.01 eV on average (0.3% of their size, and 0.02 eV at most), and 4 vacancies' formation energies by 0.01 eV on average (0.3% of their size, and 0.02 eV at most). The search can miss a lower path or form. Of 53 routes that a test searched again, twice as hard and with other potentials, 4 ended with a saddle or a resting form over 0.1 eV lower, and 2 with one that much higher, by up to 23% of the barrier. ", "doubts": ["Some of these results are doubtful; see the notes after them."], "host": {"name": "HfB₂", "structure": "AlB₂ type", "space_group": "P6/mmm (191)", "r²SCAN lattice constants, Å": [3.137, 3.137, 3.479], "r²SCAN bulk modulus, GPa": 258, "supercell": "192 sites, at least 12.55 Å from their images", "formation energy, eV per atom": {"r²SCAN": -1.07, "PBEsol": -1.08, "RPBE": -0.98, "optB86b-vdW": -1.04}, "r²SCAN mean Bader charges, e": {"Hf": 1.69, "B": -0.85}, "r²SCAN chemical potentials, in eV from the pure elements'": {"Hf-rich": {"Hf": 0.0, "B": -1.6}, "B-rich": {"Hf": -3.21, "B": 0.0}}}, "values": {"migration barrier, eV": {"r²SCAN": 3.99, "PBEsol": 3.83, "RPBE": 3.99, "optB86b-vdW": 3.9, "HSE06": 4.24}, "solution energy, eV": {"r²SCAN": 10.81, "PBEsol": 10.62, "RPBE": 10.36, "optB86b-vdW": 10.46}, "highest saddle over the guest's own element, eV": {"r²SCAN": 14.8, "PBEsol": 14.45, "RPBE": 14.34, "optB86b-vdW": 14.36}, "directions": "That barrier is for travel within the (0 0 1) plane or any equivalent.", "migration barrier in all three dimensions (an upper bound), eV": {"r²SCAN": 4.26, "PBEsol": 4.07, "RPBE": 4.19, "optB86b-vdW": 4.14}, "with the guest never resting on a host atom's site": {"lowest such form over the lowest of all, eV": {"r²SCAN": 3.79, "PBEsol": 3.64, "RPBE": 3.81, "optB86b-vdW": 3.72}, "migration barrier from that form, eV": {"r²SCAN": 0.19, "PBEsol": 0.18, "RPBE": 0.18, "optB86b-vdW": 0.18}}, "agreement": "r²SCAN, PBEsol, RPBE and optB86b-vdW put the migration barrier from 3.83 to 3.99 eV, a spread of 4% of r²SCAN's value."}, "rates": {"about": "Each is log₁₀ of a rate in s⁻¹, as ν exp(−E/kT) with that functional's energy. ν is 2.9 THz, the frequency in a sine-shaped well of the limiting hop's r²SCAN height, length and mass. That leaves out the entropy and the number of equivalent hops, which can add two or more decades, and an error of 0.1 eV is 0.75 decades at 400 °C.", "one interstitial's passages over the highest saddle": {"100 °C": {"r²SCAN": -41.4, "PBEsol": -39.2, "RPBE": -41.4, "optB86b-vdW": -40.2}, "400 °C": {"r²SCAN": -17.4, "PBEsol": -16.2, "RPBE": -17.4, "optB86b-vdW": -16.7}, "800 °C": {"r²SCAN": -6.3, "PBEsol": -5.5, "RPBE": -6.3, "optB86b-vdW": -5.8}}}, "the lowest form, in r²SCAN": {"form": "The guest is on a site of B, 0.05 Å from its centre. Empty or shared site: B (1.8 Å from the guest). An atom of B (2.1 Å from the guest) lies off the sites, 1.43 Å from an atom of B. An atom of B (2.1 Å from the guest) lies off the sites, 1.43 Å from an atom of B.", "guest's nearest atoms' distances, Å": {"B": [2.06, 2.06, 2.09, 2.09], "Hf": [2.64, 2.64, 2.66, 2.66, 2.66, 2.66]}, "guest's moment, μB": 0.0, "relaxation volume, Å³": 29.2, "atoms around the guest (x y z from it, Å)": "B -1.77 -1.05 0.00; B 1.77 -1.05 0.00; B -0.71 1.96 0.00; B 0.72 1.96 0.00; Hf 0.00 -1.92 1.81; Hf 0.00 -1.92 -1.81; Hf 1.71 0.87 -1.84; Hf 1.71 0.87 1.84; Hf -1.71 0.87 1.84; Hf -1.71 0.87 -1.84; B 1.60 -2.78 0.00; B -1.61 -2.78 0.00; B 3.22 -0.07 0.00; B -3.22 -0.07 0.00; B -1.96 2.79 0.00; B 1.96 2.79 0.00; B 0.00 -0.05 3.46; B 0.00 -0.05 -3.46"}, "the highest saddle, in r²SCAN": {"on a hop in which": "the guest moves 0.99 Å", "guest's nearest atoms' distances, Å": {"B": [1.91, 2.02, 2.41], "Hf": [2.22, 2.22]}, "guest's Bader charge, e": -0.55, "guest's Bader volume, Å³": 13.3, "guest's moment, μB": 0.0, "relaxation volume, Å³": 27.7, "atoms around the guest (x y z from it, Å)": "B 0.76 -0.44 -1.70; B -1.21 0.70 -1.46; Hf 0.73 1.97 0.73; Hf -1.34 -1.61 0.73; B 0.55 -0.32 2.32; B 2.16 0.59 -1.26; B 0.57 -2.17 -1.26; B -1.02 0.59 2.32; Hf 2.20 -1.27 0.56; B -1.04 2.44 -1.22; B -2.63 -0.32 -1.23; Hf -2.58 1.49 0.54; B 0.53 -2.16 2.31; B 2.13 0.62 2.31; Hf -1.03 -1.23 -2.99; Hf 0.55 1.51 -2.99; B 2.13 2.42 -1.22; B -1.03 -3.06 -1.22"}, "path": {"about": "Energies here are r²SCAN's with the quicker settings, over form A, which is the lowest with the final ones. These hops can be repeated without end, and each round advances the guest by 1.57 Å along [1 1 0] on average.", "forms": {"A": {"energy, eV": 0.0, "form": "The guest is on a site of B, 0.05 Å from its centre. Empty or shared site: B (1.8 Å from the guest). An atom of B (2.1 Å from the guest) lies off the sites, 1.43 Å from an atom of B. An atom of B (2.1 Å from the guest) lies off the sites, 1.43 Å from an atom of B."}, "B": {"energy, eV": 3.82, "form": "The guest lies off the sites, 1.38 Å from the nearest."}, "C": {"energy, eV": 3.95, "form": "The guest lies off the sites, 1.32 Å from the nearest."}}, "hops": [{"from": "B", "to": "C", "in which": "the guest moves 0.99 Å", "top, eV": 4.01}, {"from": "C", "to": "B", "in which": "the guest moves 0.99 Å", "top, eV": 4.01}]}, "notes_on_the_results": {"doubts": ["The search stopped with hops still untried that might give a lower path."]}, "run_times": ["r²SCAN relaxation of the perfect supercell, in our DFT code (192 atoms): 156 s on 16 vCPUs (AMD EPYC).", "r²SCAN single points at the full cutoff, on the fine mesh with a search for lower electronic states, and on the coarse mesh, in our DFT code (192 atoms): 1,682 s on 32 vCPUs (Intel Xeon).", "single points in PBEsol, RPBE, optB86b-vdW, in our DFT code (192 atoms): 279 s on 8 vCPUs (AMD EPYC).", "relaxations of a reference crystal or molecule in each functional, in our DFT code, 8 runs (1 to 36 atoms): 9 to 37 s each on 8 vCPUs (AMD EPYC, Intel Xeon).", "a search for forms and paths with the learned potential PET-OMat-S 1.0, which only proposes structures (193 atoms): 3,214 s on 8 vCPUs (Intel Xeon).", "a stretch of the search for the lowest path, which is many r²SCAN relaxations and elastic bands, in our DFT code, 4 runs (193 atoms): 2,861 to 7,835 s each on 16 vCPUs (Intel Xeon).", "a stretch of the search for the lowest path, which is many r²SCAN relaxations and elastic bands, in our DFT code, 2 runs (193 atoms): 1,328 to 1,764 s each on one H100.", "a search for forms and paths with the learned potential PET-MAD-S 1.6, which only proposes structures (193 atoms): 8,453 s on 8 vCPUs (AMD EPYC).", "r²SCAN single points at the full cutoff, on the fine mesh with a search for lower electronic states, and on the coarse mesh, in our DFT code, 4 runs (193 atoms): 49 to 51 s each on one H100.", "single points in PBEsol, RPBE, optB86b-vdW, in our DFT code (193 atoms): 32 s on one H100.", "single points in HSE06, in our DFT code (193 atoms): 97 s on one H100."]}